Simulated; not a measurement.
{"formula": "Ra2SrN2", "space_group": "P-3m1", "property": "orbital make-up of the electronic states", "method": {"name": "r²SCAN+rVV10, with Löwdin's projections of the states", "program": "our DFT code", "known_error": "In our tests on 61 crystals, our DFT code and VASP agreed within 0.05 eV on a centre and 1 point on a share nine times in ten, but another choice of orbitals often changes a share by 10 to 60% of itself, and typically moves a centre by 0.1 eV, or by 0.3 for an early metal's d and 0.7 for a metal's p."}, "notes": ["Our DFT code projects the states on free atoms' orbitals, made orthogonal by Löwdin's method, and our own script averages over energy, so counts and shares are approximate.", "A shell's centre is the mean energy of the middle 80% of its filled states, over all its element's atoms, and its marks are the means around their 10% and 90% points. Its count includes its share of the bonds, so a formally empty shell has one too.", "What a shell has below the lowest energy that is counted, as in the 2s bands of N, O and F, is left out, so its count can be short.", "Energies are from the Fermi level, and states are counted down to −12 eV. A shell may have gaps between its marks, so its centre is a mean and needn't be a level. Weight in a distant band can pull a mark far out, and the centre too.", "Densities of states are of both spins, and are converged to about 5%, except beside narrow peaks and in dips. Those at the Fermi level are averaged over about 0.1 eV, so beside a steep edge they take in its tail.", "The rest of the states lies in shells that aren't named, such as most elements' outer s, or in no orbital, as between the atoms. Most metals' empty p shells aren't projected on, so their neighbours' counts and shares take in part of that weight.", "The empty d shells of Ra and Sr are projected on for the shares, and not for the counts.", "The d shells of Ra and Sr are wide enough to take in part of the neighbours' states, so their weight at the Fermi level can be too high.", "The values leave out spin–orbit coupling.", "The remaining notes are on the crystal's structure and ground state.", "Nearly all the compounds of Ra from which the hull is built are copies of like elements' compounds, so a missing competing phase is likelier than usual."], "caution": "The crystal's structure or ground state is in some doubt; see the notes after the results.", "values": {"filled_shells": {"N 2p": {"electrons_per_atom": 4.8, "centre_eV": -0.53, "lower_mark_eV": -1.7, "upper_mark_eV": -0.1}}, "states_at_the_fermi_level_per_eV_per_atom": null, "mean_states_per_eV_per_atom_in_ranges_from_the_fermi_level": {"−1.5 to 0 eV": 1.51, "−0.3 to 0 eV": 2.3, "0 to 0.3 eV": 0.015, "0 to 1.5 eV": 0.14}, "shares_at_the_fermi_level_percent": {"N 2p": 75, "Ra 6d": 12, "Sr 4d": 5, "the rest": 8}, "states_at_the_fermi_level_per_eV_per_atom_of_its_element": null}, "structure": {"cell": {"a": 3.909, "c": 10.143}, "sites": [["Ra", "2d", "1/3", "2/3", 0.299], ["Sr", "1a", 0, 0, 0], ["N", "2d", "1/3", "2/3", 0.8354]], "relaxed_in": "r²SCAN+rVV10", "starting_structure": "a guess, made by putting other elements into another crystal's structure, with its cell estimated from like compounds, by learned potentials and a fit to DFT's volumes"}, "ground_state": {"method": "r²SCAN+rVV10", "program": "our DFT code", "energy_above_hull_meV_per_atom": 17, "magnetic_order": "none"}, "notes_on_the_results": {"notes": ["No value is given for the states at the Fermi level, since the states vary too steeply with energy there for an average to describe them.", "Within 1.5 eV of the Fermi level the density of states, per eV and atom and averaged over about 0.1 eV, is highest (3.42) at −0.30 eV. It stays above half of that from −0.53 to −0.08 eV. Within 1.5 eV of the Fermi level it is lowest (0.022) at +0.20 eV.", "The remaining notes are on the crystal's structure and ground state.", "The ground state's bands, in r²SCAN+rVV10, touch or overlap only slightly, and that functional can close a real gap."]}, "run_times": {"this_property": ["Our DFT code, r²SCAN+rVV10 single point with density of states, 2 runs (5 atoms, 484 k-points, 2,527-point k-mesh for the density of states): 7 s each on 16 vCPUs (AMD EPYC).", "Of these, the runs added for the analysis of the shells (methods run: r²SCAN+rVV10) used 1.9 vCPU-minutes.", "Of these, the runs added for the analysis of the Fermi level (methods run: r²SCAN+rVV10) used 1.9 vCPU-minutes.", "A calculation may also rest on runs that weren't added for it."]}}